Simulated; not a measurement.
{"series": "Adsorption of the compounds MCl4 on W(110), with half a layer of O in threefold hollows (2×1)", "what_changes": "the central atom M", "about": "These values are gathered from the members' own records, and the series may have further members that aren't given here. A pair of members is compared in the methods that have both. The methods disagree on it if two put it in opposite orders, each by more than any stated margin, and it's otherwise too close to tell if one is within that margin. Signs are counted likewise. A percentage is null where the mean size is within the margin. Agreement between methods doesn't show that they're right.", "quantities": [{"quantity": "adsorption energy, in eV", "methods_and_checks": ["Plane-wave PAW DFT, with one adsorbate in a periodic slab's cell. A learned potential proposed the poses, r²SCAN+rVV10 relaxed the best, and the other functionals took its lowest structure, which they relaxed again on metals and left as it was elsewhere, so another form may be lower in them. Each value is for the lowest structure found in which the adsorbate stays whole, counted from the clean slab and the free adsorbate, and is negative for binding. A member that reacted in every start, or in effect in its lowest structure, is missing. Reactions weren't searched for and no barrier was calculated, so a member with no remark on a lower product may be only metastable too. Members can also differ in their cell, as each one's coverage shows, and unlike surfaces in their slab's thickness and in how fully they're ended."], "members": [{"member": "SiCl4", "note": "0.9 per nm²; no bond to the surface; the search also met a lower product of a reaction, at -1.70 eV in r²SCAN+rVV10; its class is unchecked against measurements", "r²SCAN+rVV10": -0.52, "rev-vdW-DF2": -0.42, "vdW-DF2": -0.41}, {"member": "TiCl4", "note": "0.9 per nm²; Ti bonded to the surface's O at 2.06 Å, with 1 Ti–Cl bond much stretched; the search also met a lower product of a reaction, at -2.61 eV in r²SCAN+rVV10; its class is unchecked against measurements; its own record has a doubt", "r²SCAN+rVV10": -1.64, "rev-vdW-DF2": -1.33}, {"member": "ZrCl4", "note": "0.9 per nm²; Zr bonded to the surface's O at 2.11 Å; the search also met a lower product of a reaction, at -2.47 eV in r²SCAN+rVV10; its class is unchecked against measurements", "r²SCAN+rVV10": -2.29, "rev-vdW-DF2": -1.92, "vdW-DF2": -1.12}, {"member": "HfCl4", "note": "0.9 per nm²; Hf bonded to the surface's O at 2.08 Å, with 1 Hf–Cl bond much stretched; the search also met a lower product of a reaction, at -2.46 eV in r²SCAN+rVV10; its class is unchecked against measurements; its own record has a doubt", "r²SCAN+rVV10": -2.18, "rev-vdW-DF2": -1.79, "vdW-DF2": -1.0}], "agreement": {"margin": 0.05, "all methods": {"on_each_member's_sign": {"agree": 4, "disagree": 0}, "on_each_pair's_order": {"agree": 6, "disagree": 0}}, "rev-vdW-DF2 against r²SCAN+rVV10": {"on_each_member's_sign": {"agree": 4, "disagree": 0}, "on_each_pair's_order": {"agree": 6, "disagree": 0}, "mean_difference": 0.293, "mean_absolute_difference_as_percent_of_the_mean_size": 17.6, "mean_absolute_difference_in_changes_between_members_as_percent_of_their_mean_size": 15.9}, "vdW-DF2 against r²SCAN+rVV10": {"on_each_member's_sign": {"agree": 3, "disagree": 0}, "on_each_pair's_order": {"agree": 3, "disagree": 0}, "mean_difference": 0.82, "mean_absolute_difference_as_percent_of_the_mean_size": 49.3, "mean_absolute_difference_in_changes_between_members_as_percent_of_their_mean_size": 60.5}}}]}